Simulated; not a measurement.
{"series": "Adsorption of the hydrides of Ge, As, Se and Br on a free monolayer of WSe₂", "what_changes": "the element", "about": "These values are gathered from the members' own records, and the series may have further members that aren't given here. A pair of members is compared in the methods that have both. The methods disagree on it if two put it in opposite orders, each by more than any stated margin, and it's otherwise too close to tell if one is within that margin. Signs are counted likewise. A percentage is null where the mean size is within the margin. Agreement between methods doesn't show that they're right.", "quantities": [{"quantity": "adsorption energy, in eV", "methods_and_checks": ["Plane-wave PAW DFT, with one adsorbate in a periodic slab's cell. A learned potential proposed the poses, r²SCAN+rVV10 relaxed the best, and the other functionals took its lowest structure, which they relaxed again on metals and left as it was elsewhere, so another form may be lower in them. Each value is for the lowest structure found in which the adsorbate stays whole, counted from the clean slab and the free adsorbate, and is negative for binding. A member that reacted in every start, or in effect in its lowest structure, is missing. Reactions weren't searched for and no barrier was calculated, so a member with no remark on a lower product may be only metastable too. Members can also differ in their cell, as each one's coverage shows, and unlike surfaces in their slab's thickness and in how fully they're ended."], "members": [{"member": "GeH4", "note": "0.7 per nm²; no bond to the surface; its class is unchecked against measurements", "r²SCAN+rVV10": -0.19, "rev-vdW-DF2": -0.18, "RPBE-D3": -0.25, "HSE06-D3": -0.34, "ωB97M-V": -0.24}, {"member": "AsH3", "note": "0.7 per nm²; no bond to the surface; its class is unchecked against measurements", "r²SCAN+rVV10": -0.19, "rev-vdW-DF2": -0.18, "RPBE-D3": -0.25, "HSE06-D3": -0.35, "ωB97M-V": -0.23}, {"member": "HBr", "note": "0.7 per nm²; hydrogen-bonded; its class is unchecked against measurements", "r²SCAN+rVV10": -0.18, "rev-vdW-DF2": -0.18, "RPBE-D3": -0.23, "HSE06-D3": -0.3, "ωB97M-V": -0.18}], "agreement": {"margin": 0.05, "all methods": {"on_each_member's_sign": {"agree": 3, "disagree": 0}, "on_each_pair's_order": {"agree": 0, "disagree": 0, "too_close_to_tell": 3}}, "rev-vdW-DF2 against r²SCAN+rVV10": {"on_each_member's_sign": {"agree": 3, "disagree": 0}, "on_each_pair's_order": {"agree": 0, "disagree": 0, "too_close_to_tell": 3}, "mean_difference": 0.00667, "mean_absolute_difference_as_percent_of_the_mean_size": 3.6, "mean_absolute_difference_in_changes_between_members_as_percent_of_their_mean_size": null}, "RPBE-D3 against r²SCAN+rVV10": {"on_each_member's_sign": {"agree": 3, "disagree": 0}, "on_each_pair's_order": {"agree": 0, "disagree": 0, "too_close_to_tell": 3}, "mean_difference": -0.0567, "mean_absolute_difference_as_percent_of_the_mean_size": 30.4, "mean_absolute_difference_in_changes_between_members_as_percent_of_their_mean_size": null}, "HSE06-D3 against r²SCAN+rVV10": {"on_each_member's_sign": {"agree": 3, "disagree": 0}, "on_each_pair's_order": {"agree": 0, "disagree": 0, "too_close_to_tell": 3}, "mean_difference": -0.143, "mean_absolute_difference_as_percent_of_the_mean_size": 76.8, "mean_absolute_difference_in_changes_between_members_as_percent_of_their_mean_size": null}, "ωB97M-V against r²SCAN+rVV10": {"on_each_member's_sign": {"agree": 3, "disagree": 0}, "on_each_pair's_order": {"agree": 0, "disagree": 0, "too_close_to_tell": 3}, "mean_difference": -0.03, "mean_absolute_difference_as_percent_of_the_mean_size": 16.1, "mean_absolute_difference_in_changes_between_members_as_percent_of_their_mean_size": null}}}]}